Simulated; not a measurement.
{"material": "P4/nmm ThOS(001) on F-43m InSb(110)", "family": "junctions of semiconductors and insulators", "design": {"substrate": "InSb", "film": "ThOS", "fit": 1}, "method": "One abrupt interface between two stoichiometric slabs in vacuum, at 0 K, with the film strained to the substrate. Indices are on the axes of each space group's standard setting. Each crystal was relaxed beforehand in r²SCAN+rVV10 in VASP. The learned potential PET-MAD ranked its faces and endings, and with D3 chose the arrangement, and but for magnetic metals and some other magnets set the film's thinning and inner displacements and each slab's far face, which DFT holds as they are. r²SCAN+rVV10 in our DFT code (PAW, 480 eV, dipole correction) relaxed up to 6 Å on each side of the interface, and the same atoms of each slab alone, for up to three pairs of endings. The values are those of the pair with the highest work of separation less the cost of its two cuts, which is the potential's less what the bare slabs gain in DFT. Band edges are those of the unstrained bulk crystals in HSE06, plus any spin–orbit shift from r²SCAN in VASP, lined up by the atoms' potentials in each slab's middle, and followed to the interface along any field there.", "check_against_measurements": {"summary": "The valence offsets were compared with published measurements on 103 pairs, whatever face was measured, and the conduction offsets on 40, many of them derived from measured gaps. They were 0.91 and 0.93 eV off (root mean square). Half of the valence offsets were within 0.38 eV, but 19 missed by over 1 eV, and the worst by 3.9 eV. Sorted afterwards, those with a face that is said to be made neutral by a partly filled plane, or with a warning of a field, did no better than predicting no change, and those with a gap of over 6 eV were about 1.2 eV off. The work and the dipole are unchecked. About a fifth of the library was added after this comparison: most of its magnets, ordered alloys and semimetals, every crystal of over 24 atoms, and those with Pr, Nd or a noble gas.", "properties": {"valence offset": {"bar": "missed, with a mean error in a change of 0.92 eV, against a bar of 0.35 and 1.76 for predicting no change", "least_change_taken_as_resolved": "0.95 eV"}, "conduction offset": {"bar": "missed, with a mean error in a change of 0.70 eV, against a bar of 0.35 and 1.42 for predicting no change", "least_change_taken_as_resolved": "0.95 eV"}}}, "known_limit": "Our DFT code often warns that a k-mesh, which is shifted off Γ, lacks the crystal's symmetry. For 107 bulk crystals with that warning, the HSE06 gaps were within 0.1 eV of VASP's. Its effect on the slabs is untested.", "warnings": ["Nothing tests how far the two crystals would react in time, or whether this interface could be grown. Other faces, endings or oxygen contents can give very different values."], "caution": "Some of these results are doubtful; see the notes after them.", "substrate": {"formula": "InSb", "space_group": "F-43m", "lattice_lengths_A": [6.528, 6.528, 6.528], "face": "(110)", "cells_in_the_ending": 1, "outer_planes_before_relaxing": "InSb, InSb at 2.3 Å", "on_the_relaxed_bare_face": "each element's outermost atom lies at a depth of 0.0 Å for Sb and 0.8 Å for In", "hse06_gap_eV": 0.09, "r2scan_rvv10_gap_without_spin_orbit_coupling_eV": 0.09, "spin_orbit_coupling_included": true, "bare_ionisation_energy_eV": 4.59, "bare_electron_affinity_eV": 4.5}, "film": {"formula": "ThOS", "space_group": "P4/nmm", "lattice_lengths_A": [3.967, 3.967, 6.753], "face": "(001)", "cells_in_the_ending": 1, "outer_planes_before_relaxing": "S, Th at 1.1 Å, O₂ at 2.4 Å", "on_the_relaxed_bare_face": "each element's outermost atom lies at a depth of 0.0 Å for S, 1.2 Å for Th and 2.6 Å for O", "note": "The lattice lengths are the unstrained crystal's, and the bare levels the strained film's.", "hse06_gap_eV": 1.85, "r2scan_rvv10_gap_without_spin_orbit_coupling_eV": 1.46, "spin_orbit_coupling_included": true, "bare_ionisation_energy_eV": 6.74, "bare_electron_affinity_eV": 4.89}, "fit": "6 cells of ThOS(001) on 3 of InSb(110), with [100] along [1-1-2], in 90.4 Å² and 204 atoms; the film is strained by +0.8% and −5.0% in the plane and +2.2% along its normal", "values": {"valence_offset_eV": -1.83, "conduction_offset_eV": -0.08, "work_of_separation_J_per_m2": 0.26, "shortest_distance_across_A": 3.45, "interface_dipole_eV": 0.31, "alignment": "between types I and II, as the two conduction edges are nearly level"}, "standard_errors": {"valence_offset_eV": 0.2, "conduction_offset_eV": 0.2, "interface_dipole_eV": 0.2}, "definitions": {"valence_offset_eV": "The film's valence edge less the substrate's.", "conduction_offset_eV": "The film's conduction edge less the substrate's.", "work_of_separation_J_per_m2": "The energy to part the interface into two relaxed slabs, with the film still strained.", "shortest_distance_across_A": "The shortest distance between an atom of the substrate and one of the film.", "interface_dipole_eV": "How far joining raises the film's levels against the substrate's, from where a common vacuum level puts them.", "standard_errors": "Rough allowances for tied endings, a field in a slab, charge in r²SCAN's bands or a semimetal's gap on the k-mesh. They aren't statistical, and leave out the method's own error."}, "search": ["the learned potential PET-MAD, with D3's dispersion, relaxed 32 placings, and has a work of separation of 0.25 J/m² for this one", "InSb ends, before relaxing and in one cell of its face, in InSb, InSb at 2.3 Å", "ThOS ends, before relaxing and in one cell of its face, in S, Th at 1.1 Å, O₂ at 2.4 Å"], "other_endings": [], "bonding": "shortest distance across 3.45 Å (S–Sb, the film's atom first); contacts within 1.17 times their covalent radii and 0.7 Å of both atoms' shortest: Th–Sb 1.1 per nm² at 3.88 Å", "structure": {"cell_A": [[4.616, 6.528, 0.0], [-9.231, 6.528, 0.0], [0.0, 0.0, 64.0]], "symbols": "In Sb In Sb In Sb In Sb In Sb In Sb In Sb In Sb In Sb In Sb In Sb In Sb In Sb In Sb In Sb In Sb In Sb In Sb In Sb In Sb In Sb In Sb In Sb In Sb In Sb In Sb In Sb In Sb In Sb In Sb S Th O O Th S S Th O O Th S S Th O O Th S S Th O O Th S S Th O O Th S S Th O O Th S S Th O O Th S S Th O O Th S S Th O O Th S S Th O O Th S S Th O O Th S S Th O O Th S S Th O O Th S S Th O O Th S S Th O O Th S S Th O O Th S S Th O O Th S S Th O O Th S S Th O O Th S S Th O O Th S S Th O O Th S S Th O O Th S S Th O O Th S S Th O O Th S", "substrate_atoms": 60, "positions_from_the_learned_potential_A": [[-2.31, 10.26, 7.91], [-4.62, 11.63, 7.1], [-4.61, 6.47, 9.6], [-2.3, 8.11, 9.69], [-2.31, 9.79, 11.97], [-4.62, 11.42, 11.97], [-4.62, 6.53, 14.27], [-2.31, 8.16, 14.27], [-2.31, 9.79, 16.58], [-4.62, 11.42, 16.58], [-4.62, 6.53, 18.89], [-2.31, 8.16, 18.89], [-2.31, 9.79, 21.2], [-4.62, 11.42, 21.2], [-4.62, 6.53, 23.5], [-2.31, 8.16, 23.5], [-2.31, 9.73, 25.91], [-4.65, 11.3, 25.74], [-4.59, 6.94, 27.57], [-2.3, 8.34, 28.4], [2.3, 3.73, 7.91], [0.0, 5.1, 7.1], [-4.61, 13.0, 9.6], [-6.92, 8.11, 9.69], [2.31, 3.26, 11.97], [-0.0, 4.9, 11.97], [0.0, 0.0, 14.27], [-6.92, 8.16, 14.27], [-6.92, 9.79, 16.58], [-0.0, 4.9, 16.58], [0.0, 0.0, 18.89], [-6.92, 8.16, 18.89], [2.31, 3.26, 21.2], [-0.0, 4.9, 21.2], [0.0, 0.0, 23.5], [-6.92, 8.16, 23.5], [-6.98, 9.7, 25.91], [-0.0, 4.87, 25.79], [-0.03, 0.37, 27.52], [-6.95, 8.22, 28.35], [-2.31, 3.73, 7.91], [-4.62, 5.1, 7.1], [0.01, 6.47, 9.6], [2.31, 8.11, 9.69], [-2.31, 3.26, 11.97], [-4.62, 4.9, 11.97], [0.0, 6.53, 14.27], [-2.31, 1.63, 14.27], [-2.31, 3.26, 16.58], [-4.62, 4.9, 16.58], [0.0, 6.53, 18.89], [2.31, 8.16, 18.89], [-2.31, 3.26, 21.2], [-4.62, 4.9, 21.2], [0.0, 6.53, 23.5], [-2.31, 1.63, 23.5], [-2.31, 3.22, 25.85], [-4.62, 4.83, 25.75], [0.01, 7.0, 27.61], [-2.26, 1.85, 28.31], [-5.21, 10.84, 56.9], [-4.82, 8.12, 55.74], [-6.36, 9.21, 54.37], [-3.67, 9.75, 54.37], [-5.21, 10.84, 52.99], [-4.82, 8.12, 51.89], [-5.21, 10.84, 49.99], [-4.82, 8.12, 48.88], [-6.36, 9.21, 47.48], [-3.67, 9.75, 47.49], [-5.21, 10.84, 46.1], [-4.82, 8.12, 44.98], [-5.21, 10.84, 43.09], [-4.82, 8.12, 41.98], [-6.36, 9.21, 40.58], [-3.67, 9.75, 40.59], [-5.21, 10.84, 39.2], [-4.82, 8.12, 38.08], [-5.21, 10.84, 36.19], [-4.81, 8.12, 35.08], [-6.36, 9.21, 33.7], [-3.66, 9.75, 33.69], [-5.21, 10.84, 32.36], [-4.82, 8.11, 31.2], [-2.13, 8.66, 56.9], [-1.75, 5.94, 55.74], [-3.28, 7.03, 54.37], [-0.59, 7.58, 54.37], [-2.13, 8.66, 52.99], [-1.75, 5.94, 51.89], [-2.13, 8.66, 49.99], [-1.75, 5.94, 48.88], [-3.29, 7.03, 47.48], [-0.59, 7.58, 47.49], [-2.13, 8.66, 46.1], [-1.75, 5.94, 44.98], [-2.13, 8.66, 43.09], [-1.75, 5.94, 41.98], [-3.29, 7.03, 40.58], [-0.59, 7.58, 40.59], [-2.13, 8.66, 39.2], [-1.75, 5.94, 38.08], [-2.13, 8.66, 36.19], [-1.75, 5.94, 35.09], [-3.28, 7.02, 33.7], [-0.6, 7.57, 33.7], [-2.13, 8.66, 32.28], [-1.75, 5.91, 31.14], [0.94, 6.49, 56.9], [1.33, 3.77, 55.74], [-0.2, 4.86, 54.37], [2.49, 5.4, 54.37], [0.95, 6.48, 52.99], [1.33, 3.76, 51.89], [0.95, 6.48, 49.99], [1.33, 3.77, 48.88], [-0.21, 4.85, 47.48], [2.48, 5.4, 47.49], [0.95, 6.48, 46.1], [1.33, 3.76, 44.98], [0.95, 6.48, 43.09], [1.33, 3.77, 41.98], [-0.21, 4.85, 40.58], [2.48, 5.4, 40.59], [0.95, 6.48, 39.2], [1.33, 3.76, 38.08], [0.95, 6.48, 36.19], [1.33, 3.76, 35.09], [-0.21, 4.86, 33.71], [2.49, 5.4, 33.72], [0.94, 6.48, 32.37], [1.31, 3.81, 31.17], [-7.52, 7.58, 56.9], [-2.51, 11.38, 55.74], [-4.05, 12.47, 54.37], [-5.98, 6.49, 54.37], [-7.52, 7.57, 52.99], [-2.52, 11.38, 51.89], [-7.52, 7.57, 49.99], [-2.52, 11.38, 48.88], [-4.06, 12.47, 47.48], [-5.98, 6.49, 47.49], [-7.52, 7.57, 46.1], [-2.52, 11.38, 44.98], [-7.52, 7.57, 43.09], [-2.52, 11.38, 41.98], [-4.06, 12.47, 40.58], [-5.98, 6.49, 40.59], [-7.52, 7.57, 39.2], [-2.52, 11.38, 38.08], [-7.52, 7.57, 36.19], [-2.51, 11.38, 35.09], [-4.05, 12.47, 33.71], [-5.98, 6.49, 33.7], [-7.51, 7.58, 32.32], [-2.52, 11.41, 31.14], [-4.44, 5.4, 56.9], [0.56, 9.21, 55.74], [-0.97, 10.3, 54.37], [-2.9, 4.31, 54.37], [-4.44, 5.4, 52.99], [0.56, 9.2, 51.89], [-4.44, 5.4, 49.99], [0.56, 9.21, 48.88], [-0.98, 10.29, 47.48], [-2.9, 4.31, 47.49], [-4.44, 5.4, 46.1], [0.56, 9.2, 44.98], [-4.44, 5.4, 43.09], [0.56, 9.21, 41.98], [-0.98, 10.29, 40.58], [-2.9, 4.31, 40.59], [-4.44, 5.4, 39.2], [0.56, 9.2, 38.08], [-4.44, 5.4, 36.19], [0.56, 9.2, 35.08], [-0.98, 10.3, 33.71], [-2.9, 4.31, 33.7], [-4.44, 5.39, 32.36], [0.53, 9.21, 31.2], [-1.36, 3.22, 56.9], [3.64, 7.03, 55.74], [2.1, 8.12, 54.37], [0.18, 2.14, 54.37], [-1.36, 3.22, 52.99], [3.64, 7.03, 51.89], [-1.36, 3.22, 49.99], [3.64, 7.03, 48.88], [2.1, 8.12, 47.48], [0.18, 2.14, 47.49], [-1.36, 3.22, 46.1], [3.64, 7.03, 44.98], [-1.36, 3.22, 43.09], [3.64, 7.03, 41.98], [2.1, 8.12, 40.58], [0.18, 2.14, 40.59], [-1.36, 3.22, 39.2], [3.64, 7.03, 38.08], [-1.36, 3.22, 36.19], [3.64, 7.04, 35.09], [2.1, 8.11, 33.7], [0.18, 2.14, 33.69], [-1.36, 3.22, 32.32], [3.66, 6.99, 31.19]], "relaxed_positions_A": [[-2.31, 10.26, 7.91], [-4.62, 11.63, 7.1], [-4.61, 6.47, 9.6], [-2.3, 8.11, 9.69], [-2.31, 9.79, 11.97], [-4.62, 11.42, 11.97], [-4.62, 6.53, 14.27], [-2.31, 8.16, 14.27], [-2.31, 9.79, 16.58], [-4.62, 11.42, 16.58], [-4.62, 6.53, 18.89], [-2.31, 8.16, 18.89], [-2.31, 9.79, 21.2], [-4.62, 11.42, 21.2], [-4.62, 6.53, 23.5], [-2.31, 8.16, 23.5], [-2.31, 9.73, 25.9], [-4.66, 11.3, 25.74], [-4.58, 6.94, 27.64], [-2.29, 8.37, 28.41], [2.3, 3.73, 7.91], [0.0, 5.1, 7.1], [-4.61, 13.0, 9.6], [-6.92, 8.11, 9.69], [2.31, 3.26, 11.97], [0.0, 4.9, 11.97], [0.0, 0.0, 14.27], [-6.92, 8.16, 14.27], [-6.92, 9.79, 16.58], [0.0, 4.9, 16.58], [0.0, 0.0, 18.89], [-6.92, 8.16, 18.89], [2.31, 3.26, 21.2], [0.0, 4.9, 21.2], [0.0, 0.0, 23.5], [-6.92, 8.16, 23.5], [-6.99, 9.69, 25.91], [-0.01, 4.89, 25.81], [-0.03, 0.38, 27.52], [-6.96, 8.24, 28.36], [-2.31, 3.73, 7.91], [-4.62, 5.1, 7.1], [0.01, 6.47, 9.6], [2.31, 8.11, 9.69], [-2.31, 3.26, 11.97], [-4.62, 4.9, 11.97], [0.0, 6.53, 14.27], [-2.31, 1.63, 14.27], [-2.31, 3.26, 16.58], [-4.62, 4.9, 16.58], [0.0, 6.53, 18.89], [2.31, 8.16, 18.89], [-2.31, 3.26, 21.2], [-4.62, 4.9, 21.2], [0.0, 6.53, 23.5], [-2.31, 1.63, 23.5], [-2.32, 3.23, 25.83], [-4.62, 4.85, 25.77], [0.04, 7.01, 27.64], [-2.23, 1.91, 28.31], [-5.21, 10.84, 56.93], [-4.82, 8.12, 55.77], [-6.36, 9.21, 54.4], [-3.67, 9.75, 54.4], [-5.2, 10.84, 53.02], [-4.82, 8.12, 51.91], [-5.21, 10.84, 50.02], [-4.82, 8.12, 48.91], [-6.36, 9.21, 47.51], [-3.67, 9.75, 47.52], [-5.21, 10.84, 46.13], [-4.82, 8.12, 45.01], [-5.21, 10.84, 43.12], [-4.82, 8.12, 42.0], [-6.36, 9.21, 40.61], [-3.67, 9.75, 40.62], [-5.21, 10.84, 39.22], [-4.82, 8.12, 38.11], [-5.21, 10.84, 36.22], [-4.82, 8.12, 35.09], [-6.36, 9.21, 33.72], [-3.66, 9.75, 33.69], [-5.2, 10.84, 32.35], [-4.81, 8.1, 31.18], [-2.13, 8.66, 56.93], [-1.74, 5.94, 55.77], [-3.28, 7.03, 54.4], [-0.59, 7.58, 54.4], [-2.13, 8.66, 53.02], [-1.74, 5.94, 51.91], [-2.13, 8.66, 50.02], [-1.74, 5.94, 48.91], [-3.28, 7.03, 47.51], [-0.59, 7.58, 47.52], [-2.13, 8.66, 46.13], [-1.74, 5.94, 45.01], [-2.13, 8.66, 43.12], [-1.74, 5.94, 42.0], [-3.28, 7.03, 40.61], [-0.59, 7.58, 40.62], [-2.13, 8.66, 39.22], [-1.74, 5.94, 38.11], [-2.13, 8.66, 36.22], [-1.75, 5.94, 35.1], [-3.28, 7.02, 33.72], [-0.6, 7.57, 33.7], [-2.13, 8.66, 32.28], [-1.74, 5.91, 31.13], [0.95, 6.49, 56.93], [1.33, 3.77, 55.77], [-0.2, 4.86, 54.4], [2.49, 5.4, 54.4], [0.95, 6.49, 53.02], [1.33, 3.77, 51.91], [0.95, 6.49, 50.02], [1.33, 3.77, 48.91], [-0.21, 4.85, 47.51], [2.49, 5.4, 47.52], [0.95, 6.49, 46.13], [1.33, 3.77, 45.01], [0.95, 6.49, 43.12], [1.33, 3.77, 42.0], [-0.21, 4.85, 40.61], [2.49, 5.4, 40.62], [0.95, 6.49, 39.22], [1.33, 3.77, 38.11], [0.95, 6.49, 36.22], [1.33, 3.76, 35.1], [-0.21, 4.85, 33.73], [2.49, 5.4, 33.72], [0.94, 6.48, 32.35], [1.32, 3.82, 31.16], [-7.52, 7.58, 56.93], [-2.51, 11.38, 55.77], [-4.05, 12.47, 54.4], [-5.97, 6.49, 54.4], [-7.51, 7.57, 53.02], [-2.51, 11.38, 51.91], [-7.51, 7.57, 50.02], [-2.51, 11.38, 48.91], [-4.05, 12.47, 47.51], [-5.98, 6.49, 47.52], [-7.51, 7.57, 46.13], [-2.51, 11.38, 45.01], [-7.51, 7.57, 43.12], [-2.51, 11.38, 42.0], [-4.05, 12.47, 40.61], [-5.98, 6.49, 40.62], [-7.51, 7.57, 39.22], [-2.51, 11.38, 38.11], [-7.51, 7.57, 36.22], [-2.51, 11.38, 35.1], [-4.05, 12.47, 33.73], [-5.98, 6.49, 33.71], [-7.51, 7.58, 32.3], [-2.51, 11.41, 31.13], [-4.44, 5.4, 56.93], [0.57, 9.21, 55.77], [-0.97, 10.3, 54.4], [-2.9, 4.31, 54.4], [-4.44, 5.4, 53.02], [0.56, 9.2, 51.91], [-4.44, 5.4, 50.02], [0.56, 9.21, 48.91], [-0.98, 10.29, 47.51], [-2.9, 4.31, 47.52], [-4.44, 5.4, 46.13], [0.56, 9.2, 45.01], [-4.44, 5.4, 43.12], [0.56, 9.21, 42.0], [-0.98, 10.29, 40.61], [-2.9, 4.31, 40.62], [-4.44, 5.4, 39.22], [0.56, 9.2, 38.11], [-4.44, 5.4, 36.22], [0.56, 9.2, 35.09], [-0.98, 10.3, 33.73], [-2.89, 4.3, 33.7], [-4.44, 5.39, 32.36], [0.53, 9.21, 31.18], [-1.36, 3.22, 56.93], [3.64, 7.03, 55.77], [2.11, 8.12, 54.4], [0.18, 2.14, 54.4], [-1.36, 3.22, 53.02], [3.64, 7.03, 51.91], [-1.36, 3.22, 50.02], [3.64, 7.03, 48.91], [2.1, 8.12, 47.51], [0.18, 2.14, 47.52], [-1.36, 3.22, 46.13], [3.64, 7.03, 45.01], [-1.36, 3.22, 43.12], [3.64, 7.03, 42.0], [2.1, 8.12, 40.61], [0.18, 2.14, 40.62], [-1.36, 3.22, 39.22], [3.64, 7.03, 38.11], [-1.36, 3.22, 36.22], [3.65, 7.03, 35.1], [2.11, 8.11, 33.72], [0.18, 2.14, 33.68], [-1.36, 3.22, 32.31], [3.67, 6.98, 31.16]], "largest_force_eV_per_A": 0.019}, "notes_on_the_results": {"warnings": ["r²SCAN inverts InSb's bands, at least with spin–orbit coupling, so its shifts are those of its p and s levels at Γ, which were told apart once beforehand. Its edges are less sure for that.", "In r²SCAN's narrower gaps the two crystals' bands overlap, so charge that passes between them may make the offsets too small."]}, "run_times": ["structure search with the learned potential PET-MAD and D3 (204 atoms): 311 s on 16 vCPUs (AMD EPYC).", "r²SCAN+rVV10 potentials and edges of a bulk crystal in our DFT code, 2 runs (2 to 6 atoms): 5 to 9 s each on 16 vCPUs (AMD EPYC, Intel Xeon).", "HSE06 band edges of a bulk crystal in our DFT code, 2 runs (2 to 6 atoms): 6 s each on 16 vCPUs (AMD EPYC).", "r²SCAN+rVV10 relaxation of a slab in our DFT code, 3 runs (60 to 204 atoms): 84 to 926 s each on 16 vCPUs (AMD EPYC, Intel Xeon).", "r²SCAN+rVV10 single point of a slab in our DFT code, 3 runs (60 to 204 atoms): 38 to 549 s each on 16 vCPUs (AMD EPYC)."]}